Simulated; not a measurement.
{"material": "R-3m Ge₄As₂Te₇(0001) on P6₃/m Ca₅P₃O₁₂F(11-20)", "family": "junctions of semiconductors and insulators", "design": {"substrate": "Ca5P3O12F", "film": "Ge4As2Te7", "fit": 1}, "method": "One abrupt interface between two stoichiometric slabs in vacuum, at 0 K, with the film strained to the substrate. Indices are on the axes of each space group's standard setting. Each crystal was relaxed beforehand in r²SCAN+rVV10 in VASP. The learned potential PET-MAD ranked its faces and endings, and with D3 chose the arrangement, and but for magnetic metals and some other magnets set the film's thinning and inner displacements and each slab's far face, which DFT holds as they are. r²SCAN+rVV10 in our DFT code (PAW, 480 eV, dipole correction) relaxed up to 6 Å on each side of the interface, and the same atoms of each slab alone, for up to three pairs of endings. The values are those of the pair with the highest work of separation less the cost of its two cuts, which is the potential's less what the bare slabs gain in DFT. Band edges are those of the unstrained bulk crystals in HSE06, plus any spin–orbit shift, lined up by the atoms' potentials in each slab's middle, and followed to the interface along any field there. The spin–orbit shifts of Ge₄As₂Te₇ are HSE06's own, on that build. They're how far the whole zone's edges move, against the mean potential, when the coupling is turned on.", "check_against_measurements": {"summary": "The valence offsets were compared with published measurements on 103 pairs, whatever face was measured, and the conduction offsets on 40, many of them derived from measured gaps. They were 0.91 and 0.93 eV off (root mean square). Half of the valence offsets were within 0.38 eV, but 19 missed by over 1 eV, and the worst by 3.9 eV. Sorted afterwards, those with a face that is said to be made neutral by a partly filled plane, or with a warning of a field, did no better than predicting no change, and those with a gap of over 6 eV were about 1.2 eV off. The work and the dipole are unchecked. About a fifth of the library was added after this comparison: most of its magnets, ordered alloys and semimetals, every crystal of over 24 atoms, and those with Pr, Nd or a noble gas.", "properties": {"valence offset": {"bar": "missed, with a mean error in a change of 0.92 eV, against a bar of 0.35 and 1.76 for predicting no change", "least_change_taken_as_resolved": "0.95 eV"}, "conduction offset": {"bar": "missed, with a mean error in a change of 0.70 eV, against a bar of 0.35 and 1.42 for predicting no change", "least_change_taken_as_resolved": "0.95 eV"}}}, "known_limit": "Our DFT code often warns that a k-mesh, which is shifted off Γ, lacks the crystal's symmetry. For 107 bulk crystals with that warning, the HSE06 gaps were within 0.1 eV of VASP's. Its effect on the slabs is untested.", "warnings": ["Only those faces of Ca₅P₃O₁₂F that have small cells were tried, so it may have one of lower energy.", "Nothing tests how far the two crystals would react in time, or whether this interface could be grown. Other faces, endings or oxygen contents can give very different values."], "caution": "Some of these results are doubtful; see the notes after them.", "substrate": {"formula": "Ca5P3O12F", "space_group": "P6_3/m", "lattice_lengths_A": [9.32, 9.32, 6.859], "face": "(11-20)", "cells_in_the_ending": 1, "outer_planes_before_relaxing": "Ca₂OF, O₄ at 1.1 Å, Ca₂PO at 1.4 Å, PO₂ at 1.9 Å (the cut goes through a plane of Ca₄O₂F₂, and leaves it partly filled, with Ca₂OF)", "on_the_relaxed_bare_face": "each element's outermost atom lies at a depth of 0.0 Å for O, 0.6 Å for F, 0.7 Å for Ca and 1.3 Å for P", "hse06_gap_eV": 7.54, "r2scan_rvv10_gap_without_spin_orbit_coupling_eV": 6.38, "spin_orbit_coupling_included": false, "bare_ionisation_energy_eV": 7.09, "bare_electron_affinity_eV": -0.45}, "film": {"formula": "Ge4As2Te7", "space_group": "R-3m", "lattice_lengths_A": [4.142, 4.142, 70.963], "face": "(0001)", "cells_in_the_ending": 1, "outer_planes_before_relaxing": "Te, As at 1.5 Å", "on_the_relaxed_bare_face": "each element's outermost atom lies at a depth of 0.0 Å for Te, 1.6 Å for As and 5.2 Å for Ge", "note": "The lattice lengths are the unstrained crystal's, and the bare levels the strained film's.", "hse06_gap_eV": 0.12, "r2scan_rvv10_gap_without_spin_orbit_coupling_eV": 0.11, "spin_orbit_coupling_included": true, "bare_ionisation_energy_eV": 4.28, "bare_electron_affinity_eV": 4.15}, "fit": "8 cells of Ge₄As₂Te₇(0001) on 1 of Ca₅P₃O₁₂F(11-20), with [10-10] along [0001], in 110.7 Å² and 272 atoms; the film is strained by −2.6% and −4.4% in the plane and +3.5% along its normal", "values": {"valence_offset_eV": 3.05, "conduction_offset_eV": -4.37, "work_of_separation_J_per_m2": 0.31, "shortest_distance_across_A": 2.69, "interface_dipole_eV": 0.23, "alignment": "straddling (type I), with the lower conduction edge in Ge₄As₂Te₇ and the higher valence edge in Ge₄As₂Te₇"}, "standard_errors": {}, "definitions": {"valence_offset_eV": "The film's valence edge less the substrate's.", "conduction_offset_eV": "The film's conduction edge less the substrate's.", "work_of_separation_J_per_m2": "The energy to part the interface into two relaxed slabs, with the film still strained.", "shortest_distance_across_A": "The shortest distance between an atom of the substrate and one of the film.", "interface_dipole_eV": "How far joining raises the film's levels against the substrate's, from where a common vacuum level puts them."}, "search": ["the learned potential PET-MAD, with D3's dispersion, relaxed 32 placings, and has a work of separation of 0.37 J/m² for this one", "Ca₅P₃O₁₂F ends, before relaxing and in one cell of its face, in Ca₂OF, O₄ at 1.1 Å, Ca₂PO at 1.4 Å, PO₂ at 1.9 Å (the cut goes through a plane of Ca₄O₂F₂, and leaves it partly filled, with Ca₂OF)", "Ge₄As₂Te₇ ends, before relaxing and in one cell of its face, in Te, As at 1.5 Å"], "other_endings": [], "bonding": "shortest distance across 2.69 Å (Te–O, the film's atom first); contacts within 1.17 times their covalent radii and 0.7 Å of both atoms' shortest: Te–Ca 3.6 per nm² at 3.23–3.63 Å", "structure": {"cell_A": [[6.859, 0.0, 0.0], [0.0, 16.142, 0.0], [0.0, 0.0, 56.0]], "symbols": "O Ca Ca F O O O O P Ca Ca O P O O O O O O P Ca Ca P O O O O O O P O Ca Ca P O O O O O Ca Ca Ca Ca F F O O O O O P Ca Ca O P O O O O O O P Ca Ca P O O O O O O P O Ca Ca P O O O O O Ca Ca Ca Ca F F O O O O O P Ca Ca O P O O O O O O P Ca Ca P O O O O O O P O Ca Ca P O O O O O Ca Ca Ca Ca F F O O O O O P Ca Ca O P O O O O O O P Ca Ca P O O O O O O P O Ca Ca P O O O O Ca Ca F O Te As Te Ge Te Ge Te Ge Te Ge Te As Te Te As Te Ge Te Ge Te Ge Te Ge Te As Te Te As Te Ge Te Ge Te Ge Te Ge Te As Te Te As Te Ge Te Ge Te Ge Te Ge Te As Te Te As Te Ge Te Ge Te Ge Te Ge Te As Te Te As Te Ge Te Ge Te Ge Te Ge Te As Te Te As Te Ge Te Ge Te Ge Te Ge Te As Te Te As Te Ge Te Ge Te Ge Te Ge Te As Te", "substrate_atoms": 168, "positions_from_the_learned_potential_A": [[1.61, 7.06, 6.67], [0.19, 10.88, 7.35], [0.27, 5.38, 7.42], [5.16, 16.05, 7.22], [1.57, 12.49, 7.6], [2.69, 2.26, 7.8], [0.26, 3.02, 7.83], [1.63, 9.36, 7.78], [1.68, 7.84, 7.98], [4.99, 1.93, 8.15], [5.11, 14.26, 8.42], [5.15, 11.89, 8.23], [1.65, 3.09, 8.54], [1.98, 4.6, 8.65], [5.21, 5.47, 8.59], [0.42, 7.36, 8.82], [2.88, 7.52, 8.89], [2.9, 14.22, 8.89], [0.43, 14.19, 9.07], [1.68, 13.29, 8.88], [1.7, 0.15, 9.35], [5.04, 7.87, 9.49], [5.14, 11.07, 9.55], [3.99, 10.07, 9.69], [6.42, 10.18, 9.48], [6.32, 0.7, 9.8], [3.85, 0.72, 9.93], [1.57, 2.51, 9.98], [4.94, 3.36, 10.03], [5.16, 4.89, 10.01], [1.76, 12.38, 10.15], [1.78, 9.99, 10.37], [1.79, 6.07, 10.48], [5.13, 0.26, 10.65], [5.12, 14.88, 10.83], [4.04, 5.6, 10.81], [6.47, 5.17, 10.79], [5.17, 12.02, 10.76], [1.72, 15.15, 11.37], [6.83, 2.76, 11.62], [0.02, 13.44, 11.6], [3.42, 13.42, 11.65], [3.38, 2.64, 11.64], [1.76, 8.08, 11.64], [5.29, 8.09, 11.68], [5.18, 1.01, 11.98], [1.74, 4.17, 12.41], [2.96, 10.85, 12.42], [0.49, 10.83, 12.4], [1.71, 1.28, 12.52], [1.71, 15.9, 12.72], [5.14, 10.08, 12.72], [5.14, 6.12, 12.83], [5.14, 3.77, 12.98], [1.71, 11.29, 13.21], [1.71, 12.83, 13.25], [5.14, 13.51, 13.3], [0.48, 15.45, 13.51], [2.95, 15.45, 13.51], [2.95, 6.01, 13.63], [0.48, 6.01, 13.63], [1.71, 5.1, 13.63], [1.71, 8.13, 13.92], [5.14, 16.08, 14.01], [5.14, 2.97, 14.3], [3.91, 2.06, 14.3], [6.38, 2.06, 14.3], [6.38, 8.76, 14.42], [3.91, 8.76, 14.42], [1.71, 10.7, 14.63], [5.14, 11.38, 14.69], [5.14, 12.93, 14.72], [1.71, 4.3, 14.95], [1.71, 1.95, 15.1], [1.71, 14.14, 15.21], [5.14, 8.31, 15.21], [5.14, 6.79, 15.41], [3.91, 13.39, 15.5], [6.38, 13.39, 15.5], [5.14, 3.91, 15.51], [1.71, 7.09, 16.03], [0.0, 10.76, 16.3], [6.85, 5.38, 16.3], [3.43, 5.38, 16.3], [3.42, 10.76, 16.3], [1.71, 16.14, 16.3], [5.14, 16.14, 16.3], [5.14, 9.06, 16.56], [1.71, 12.23, 17.08], [2.95, 2.76, 17.09], [0.48, 2.76, 17.09], [1.71, 9.35, 17.18], [1.71, 7.83, 17.38], [5.14, 2.01, 17.38], [5.14, 14.2, 17.49], [5.14, 11.84, 17.64], [1.71, 3.22, 17.87], [1.71, 4.76, 17.91], [5.14, 5.44, 17.96], [0.48, 7.38, 18.17], [2.95, 7.38, 18.17], [2.95, 14.08, 18.29], [0.48, 14.08, 18.29], [1.71, 13.17, 18.29], [1.71, 0.06, 18.58], [5.14, 8.01, 18.67], [5.14, 11.04, 18.96], [3.91, 10.13, 18.96], [6.38, 10.13, 18.96], [6.38, 0.69, 19.08], [3.91, 0.69, 19.08], [1.71, 2.63, 19.29], [5.14, 3.31, 19.35], [5.14, 4.85, 19.38], [1.71, 12.37, 19.61], [1.71, 10.02, 19.76], [1.71, 6.06, 19.87], [5.14, 0.24, 19.87], [5.13, 14.86, 20.06], [3.92, 5.31, 20.18], [6.39, 5.3, 20.17], [5.17, 11.98, 20.18], [1.78, 15.15, 20.63], [0.0, 2.72, 20.94], [6.81, 13.52, 20.94], [3.4, 13.38, 20.96], [3.45, 2.7, 20.97], [1.83, 8.05, 20.92], [5.14, 8.06, 20.95], [5.15, 0.98, 21.22], [1.76, 4.16, 21.79], [3.01, 10.95, 21.79], [0.57, 10.58, 21.76], [1.69, 1.28, 21.79], [1.7, 15.89, 21.97], [5.19, 10.09, 22.08], [5.22, 6.13, 22.22], [5.18, 3.71, 22.36], [1.7, 11.26, 22.56], [1.51, 12.79, 22.54], [5.0, 13.65, 22.61], [0.42, 15.42, 22.66], [2.88, 15.47, 22.85], [3.0, 5.98, 23.11], [0.56, 6.06, 22.92], [1.73, 5.08, 23.03], [1.61, 8.25, 23.12], [5.14, 16.01, 23.26], [5.14, 2.88, 23.68], [3.89, 1.96, 23.59], [6.36, 1.94, 23.69], [6.27, 8.59, 23.61], [3.82, 8.83, 23.82], [1.74, 10.69, 23.98], [5.37, 11.55, 23.94], [5.07, 13.05, 24.05], [1.74, 4.22, 24.32], [1.7, 1.88, 24.21], [1.55, 14.17, 24.44], [5.1, 8.34, 24.58], [5.02, 6.85, 24.89], [3.68, 13.15, 24.76], [6.11, 13.87, 24.81], [5.08, 3.77, 24.89], [3.59, 5.27, 25.31], [3.62, 10.81, 25.21], [1.6, 0.04, 25.41], [5.17, 9.2, 25.86], [1.98, 9.8, 49.33], [4.28, 5.75, 47.73], [3.16, 7.78, 45.83], [2.03, 5.75, 44.12], [4.32, 5.76, 42.25], [3.18, 7.77, 40.49], [2.04, 5.76, 38.66], [4.32, 5.76, 36.86], [3.18, 7.78, 35.07], [5.46, 7.77, 33.23], [4.35, 5.77, 31.53], [3.21, 7.77, 29.6], [5.51, 3.81, 28.06], [1.98, 13.83, 49.33], [4.28, 9.78, 47.73], [3.16, 11.81, 45.83], [2.03, 9.79, 44.12], [4.32, 9.8, 42.25], [3.18, 11.81, 40.49], [2.04, 9.8, 38.66], [4.32, 9.79, 36.86], [3.18, 11.81, 35.07], [5.46, 11.81, 33.23], [4.36, 9.81, 31.49], [3.21, 11.82, 29.61], [5.56, 7.69, 28.02], [5.41, 11.81, 49.33], [0.85, 7.77, 47.73], [6.59, 9.8, 45.83], [5.46, 7.77, 44.12], [0.89, 7.78, 42.25], [6.61, 9.79, 40.49], [5.47, 7.78, 38.66], [0.89, 7.77, 36.86], [6.61, 9.8, 35.07], [2.03, 9.79, 33.23], [0.94, 7.79, 31.53], [6.57, 9.79, 29.57], [2.05, 5.78, 28.08], [1.98, 1.72, 49.33], [4.28, 13.82, 47.73], [3.16, 15.85, 45.83], [2.03, 13.82, 44.12], [4.32, 13.83, 42.25], [3.18, 15.84, 40.49], [2.04, 13.83, 38.66], [4.32, 13.83, 36.86], [3.18, 15.85, 35.07], [5.46, 15.85, 33.23], [4.34, 13.85, 31.46], [3.27, 15.85, 29.56], [5.53, 11.83, 27.99], [5.41, 15.85, 49.33], [0.85, 11.8, 47.73], [6.59, 13.83, 45.83], [5.46, 11.81, 44.12], [0.89, 11.81, 42.25], [6.61, 13.83, 40.49], [5.47, 11.82, 38.66], [0.89, 11.81, 36.86], [6.61, 13.83, 35.07], [2.03, 13.83, 33.23], [0.92, 11.83, 31.48], [6.66, 13.85, 29.58], [2.09, 9.79, 28.01], [1.98, 5.76, 49.33], [4.28, 1.71, 47.73], [3.16, 3.74, 45.83], [2.03, 1.72, 44.12], [4.32, 1.73, 42.25], [3.18, 3.74, 40.49], [2.04, 1.73, 38.66], [4.32, 1.72, 36.86], [3.18, 3.74, 35.07], [5.46, 3.74, 33.23], [4.36, 1.71, 31.48], [3.18, 3.7, 29.62], [5.53, 15.89, 27.94], [5.41, 3.74, 49.33], [0.85, 15.84, 47.73], [6.59, 1.73, 45.83], [5.46, 15.84, 44.12], [0.89, 15.85, 42.25], [6.61, 1.72, 40.49], [5.47, 15.85, 38.66], [0.89, 15.84, 36.86], [6.61, 1.72, 35.07], [2.03, 1.72, 33.23], [0.91, 15.85, 31.48], [6.64, 1.71, 29.61], [2.09, 13.82, 27.99], [5.41, 7.78, 49.33], [0.85, 3.73, 47.73], [6.59, 5.76, 45.83], [5.46, 3.73, 44.12], [0.89, 3.74, 42.25], [6.61, 5.75, 40.49], [5.47, 3.74, 38.66], [0.89, 3.74, 36.86], [6.61, 5.76, 35.07], [2.03, 5.76, 33.23], [0.94, 3.7, 31.58], [6.48, 5.8, 29.7], [2.12, 1.8, 27.98]], "relaxed_positions_A": [[1.61, 7.06, 6.67], [0.19, 10.88, 7.35], [0.27, 5.38, 7.42], [5.16, 16.05, 7.22], [1.57, 12.49, 7.6], [2.69, 2.26, 7.8], [0.26, 3.02, 7.83], [1.63, 9.36, 7.78], [1.68, 7.84, 7.98], [4.99, 1.93, 8.15], [5.11, 14.26, 8.42], [5.15, 11.89, 8.23], [1.65, 3.09, 8.54], [1.98, 4.6, 8.65], [5.21, 5.47, 8.59], [0.42, 7.36, 8.82], [2.88, 7.52, 8.89], [2.9, 14.22, 8.89], [0.43, 14.19, 9.07], [1.68, 13.29, 8.88], [1.7, 0.15, 9.35], [5.04, 7.87, 9.49], [5.14, 11.07, 9.55], [3.99, 10.07, 9.69], [6.42, 10.18, 9.48], [6.32, 0.7, 9.8], [3.85, 0.72, 9.93], [1.57, 2.51, 9.98], [4.94, 3.36, 10.03], [5.16, 4.89, 10.01], [1.76, 12.38, 10.15], [1.78, 9.99, 10.37], [1.79, 6.07, 10.48], [5.13, 0.26, 10.65], [5.12, 14.88, 10.83], [4.04, 5.6, 10.81], [6.47, 5.17, 10.79], [5.17, 12.02, 10.76], [1.72, 15.15, 11.37], [6.83, 2.76, 11.62], [0.02, 13.44, 11.6], [3.42, 13.42, 11.65], [3.38, 2.64, 11.64], [1.76, 8.08, 11.64], [5.29, 8.09, 11.68], [5.18, 1.01, 11.98], [1.74, 4.17, 12.41], [2.96, 10.85, 12.42], [0.49, 10.83, 12.4], [1.71, 1.28, 12.52], [1.71, 15.9, 12.72], [5.14, 10.08, 12.72], [5.14, 6.12, 12.83], [5.14, 3.77, 12.98], [1.71, 11.29, 13.21], [1.71, 12.83, 13.25], [5.14, 13.51, 13.3], [0.48, 15.45, 13.51], [2.95, 15.45, 13.51], [2.95, 6.01, 13.63], [0.48, 6.01, 13.63], [1.71, 5.1, 13.63], [1.71, 8.13, 13.92], [5.14, 16.08, 14.01], [5.14, 2.97, 14.3], [3.91, 2.06, 14.3], [6.38, 2.06, 14.3], [6.38, 8.76, 14.42], [3.91, 8.76, 14.42], [1.71, 10.7, 14.63], [5.14, 11.38, 14.69], [5.14, 12.93, 14.72], [1.71, 4.3, 14.95], [1.71, 1.95, 15.1], [1.71, 14.14, 15.21], [5.14, 8.31, 15.21], [5.14, 6.79, 15.41], [3.91, 13.39, 15.5], [6.38, 13.39, 15.5], [5.14, 3.91, 15.51], [1.71, 7.09, 16.03], [0.0, 10.76, 16.3], [6.85, 5.38, 16.3], [3.43, 5.38, 16.3], [3.42, 10.76, 16.3], [1.71, 16.14, 16.3], [5.14, 16.14, 16.3], [5.14, 9.06, 16.56], [1.71, 12.23, 17.08], [2.95, 2.76, 17.09], [0.48, 2.76, 17.09], [1.71, 9.35, 17.18], [1.71, 7.83, 17.38], [5.14, 2.01, 17.38], [5.14, 14.2, 17.49], [5.14, 11.84, 17.64], [1.71, 3.22, 17.87], [1.71, 4.76, 17.91], [5.14, 5.44, 17.96], [0.48, 7.38, 18.17], [2.95, 7.38, 18.17], [2.95, 14.08, 18.29], [0.48, 14.08, 18.29], [1.71, 13.17, 18.29], [1.71, 0.06, 18.58], [5.14, 8.01, 18.67], [5.14, 11.04, 18.96], [3.91, 10.13, 18.96], [6.38, 10.13, 18.96], [6.38, 0.69, 19.08], [3.91, 0.69, 19.08], [1.71, 2.63, 19.29], [5.14, 3.31, 19.35], [5.14, 4.85, 19.38], [1.71, 12.37, 19.61], [1.71, 10.02, 19.76], [1.71, 6.06, 19.87], [5.14, 0.24, 19.87], [5.13, 14.86, 20.06], [3.91, 5.31, 20.19], [6.39, 5.3, 20.17], [5.17, 11.98, 20.18], [1.78, 15.14, 20.63], [-0.0, 2.72, 20.94], [6.81, 13.52, 20.94], [3.4, 13.38, 20.96], [3.45, 2.7, 20.96], [1.83, 8.05, 20.92], [5.15, 8.06, 20.95], [5.15, 0.99, 21.22], [1.75, 4.15, 21.8], [3.01, 10.97, 21.79], [0.58, 10.58, 21.75], [1.69, 1.28, 21.78], [1.7, 15.89, 21.97], [5.19, 10.09, 22.08], [5.22, 6.13, 22.22], [5.18, 3.71, 22.37], [1.7, 11.26, 22.56], [1.5, 12.79, 22.55], [5.0, 13.64, 22.61], [0.42, 15.42, 22.66], [2.88, 15.47, 22.85], [2.99, 5.98, 23.12], [0.55, 6.06, 22.93], [1.72, 5.08, 23.04], [1.61, 8.25, 23.12], [5.14, 16.01, 23.27], [5.14, 2.87, 23.69], [3.89, 1.95, 23.59], [6.36, 1.93, 23.69], [6.28, 8.61, 23.62], [3.83, 8.84, 23.8], [1.74, 10.69, 23.97], [5.38, 11.55, 23.94], [5.07, 13.06, 24.05], [1.74, 4.23, 24.33], [1.7, 1.88, 24.2], [1.54, 14.19, 24.44], [5.11, 8.35, 24.58], [5.02, 6.85, 24.86], [3.68, 13.14, 24.76], [6.1, 13.89, 24.82], [5.07, 3.76, 24.91], [3.59, 5.28, 25.3], [3.63, 10.8, 25.19], [1.59, 0.05, 25.41], [5.14, 9.19, 25.86], [1.98, 9.79, 49.34], [4.28, 5.75, 47.74], [3.15, 7.78, 45.84], [2.03, 5.75, 44.13], [4.32, 5.76, 42.27], [3.18, 7.77, 40.5], [2.04, 5.76, 38.67], [4.32, 5.76, 36.87], [3.18, 7.78, 35.09], [5.46, 7.77, 33.25], [4.33, 5.77, 31.53], [3.21, 7.76, 29.58], [5.51, 3.79, 28.09], [1.98, 13.83, 49.34], [4.28, 9.78, 47.74], [3.15, 11.81, 45.84], [2.03, 9.79, 44.13], [4.32, 9.8, 42.27], [3.18, 11.81, 40.5], [2.04, 9.8, 38.67], [4.32, 9.79, 36.87], [3.18, 11.81, 35.09], [5.46, 11.81, 33.25], [4.35, 9.81, 31.49], [3.23, 11.81, 29.59], [5.54, 7.68, 28.05], [5.41, 11.81, 49.34], [0.85, 7.77, 47.74], [6.58, 9.8, 45.84], [5.46, 7.77, 44.13], [0.89, 7.78, 42.27], [6.61, 9.79, 40.5], [5.46, 7.78, 38.67], [0.89, 7.77, 36.87], [6.61, 9.8, 35.09], [2.03, 9.79, 33.25], [0.92, 7.79, 31.55], [6.57, 9.78, 29.59], [2.04, 5.78, 28.08], [1.98, 1.72, 49.34], [4.28, 13.82, 47.74], [3.15, 15.85, 45.84], [2.03, 13.82, 44.13], [4.32, 13.83, 42.27], [3.18, 15.84, 40.5], [2.04, 13.83, 38.67], [4.32, 13.83, 36.87], [3.18, 15.85, 35.09], [5.46, 15.84, 33.25], [4.34, 13.84, 31.46], [3.29, 15.85, 29.56], [5.55, 11.81, 28.01], [5.41, 15.85, 49.34], [0.85, 11.8, 47.74], [6.58, 13.83, 45.84], [5.46, 11.8, 44.13], [0.89, 11.81, 42.27], [6.61, 13.83, 40.5], [5.46, 11.81, 38.67], [0.89, 11.81, 36.87], [6.61, 13.83, 35.09], [2.03, 13.83, 33.25], [0.91, 11.83, 31.49], [6.68, 13.84, 29.58], [2.08, 9.78, 28.02], [1.98, 5.76, 49.34], [4.28, 1.71, 47.74], [3.15, 3.74, 45.84], [2.03, 1.72, 44.13], [4.32, 1.72, 42.27], [3.18, 3.74, 40.5], [2.04, 1.73, 38.67], [4.32, 1.72, 36.87], [3.18, 3.74, 35.09], [5.46, 3.74, 33.25], [4.35, 1.72, 31.46], [3.19, 3.69, 29.59], [5.56, 15.88, 27.96], [5.41, 3.74, 49.34], [0.85, 15.84, 47.74], [6.58, 1.72, 45.84], [5.46, 15.84, 44.13], [0.89, 15.85, 42.27], [6.61, 1.72, 40.5], [5.46, 15.85, 38.67], [0.89, 15.84, 36.87], [6.61, 1.72, 35.09], [2.03, 1.72, 33.25], [0.92, 15.85, 31.48], [6.64, 1.7, 29.6], [2.11, 13.82, 28.0], [5.41, 7.78, 49.34], [0.85, 3.73, 47.74], [6.58, 5.76, 45.84], [5.46, 3.73, 44.13], [0.89, 3.74, 42.27], [6.61, 5.75, 40.5], [5.46, 3.74, 38.67], [0.89, 3.74, 36.87], [6.61, 5.76, 35.09], [2.03, 5.76, 33.25], [0.92, 3.7, 31.59], [6.47, 5.79, 29.73], [2.13, 1.78, 27.99]], "largest_force_eV_per_A": 0.044}, "notes_on_the_results": {"warnings": ["Ca₅P₃O₁₂F's bare levels, and so the dipole, are those of its partly filled plane, and may be far from a real surface's. So may the line-up, where the crystals hardly bond.", "Spin–orbit coupling may close or invert Ge₄As₂Te₇'s gap, so its edges may be out by a few tenths of an eV.", "The joined cell has next to no gap in r²SCAN, so the offsets depend on how the states there are filled.", "The comparison with measurements had no search of the whole zone, and took every spin–orbit shift from r²SCAN, so it doesn't test how the edges of Ge₄As₂Te₇ are found here."]}, "run_times": ["structure search with the learned potential PET-MAD and D3 (272 atoms): 931 s on 16 vCPUs (AMD EPYC).", "r²SCAN+rVV10 potentials and edges of a bulk crystal in our DFT code, 2 runs (13 to 42 atoms): 8 to 20 s each on 16 vCPUs (AMD EPYC).", "HSE06 band edges of a bulk crystal in our DFT code (42 atoms): 17 s on 60 vCPUs (AMD EPYC).", "HSE06 band edges of a bulk crystal in our DFT code (13 atoms): 43 s on 16 vCPUs (AMD EPYC).", "r²SCAN+rVV10 relaxation of a slab in our DFT code, 3 runs (104 to 272 atoms): 165 to 1,185 s each on 16 vCPUs (Intel Xeon).", "r²SCAN+rVV10 single point of a slab in our DFT code (272 atoms): 534 s on 60 vCPUs (Intel Xeon).", "r²SCAN+rVV10 single point of a slab in our DFT code, 2 runs (104 to 168 atoms): 153 to 191 s each on 16 vCPUs (Intel Xeon).", "HSE06 band edges of Ca₅P₃O₁₂F, at listed points and over the zone, in our DFT code (42 atoms): 41 s on 16 vCPUs (AMD EPYC).", "HSE06 band edges of Ge₄As₂Te₇, at listed points and over the zone, in our DFT code (13 atoms): 103 s on 16 vCPUs (AMD EPYC).", "HSE06 band edges of Ge₄As₂Te₇ over the zone, without and with spin–orbit coupling, each started from r²SCAN, in our DFT code (13 atoms): 436 s on 16 vCPUs (Intel Xeon)."]}